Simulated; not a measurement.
{"material": "Fm-3m LaS(100) on Fddd SrN₆(011)", "family": "metals on semiconductors and insulators", "design": {"substrate": "SrN6", "film": "LaS", "fit": 1}, "method": "One abrupt interface between two stoichiometric slabs in vacuum, at 0 K, with the film strained to the substrate. Indices are on the axes of each space group's standard setting. Each crystal was relaxed beforehand in r²SCAN+rVV10 in VASP. The learned potential PET-MAD ranked its faces and endings, and with D3 chose the arrangement, and but for magnetic metals and some other magnets set the film's thinning and inner displacements and each slab's far face, which DFT holds as they are. r²SCAN+rVV10 in our DFT code (PAW, 480 eV, dipole correction) relaxed up to 6 Å on each side of the interface, and the same atoms of each slab alone, for up to three pairs of endings. The values are those of the pair with the highest work of separation less the cost of its two cuts, which is the potential's less what the bare slabs gain in DFT. Band edges are those of the unstrained bulk crystals in HSE06, plus any spin–orbit shift from r²SCAN in VASP, lined up by the atoms' potentials in each slab's middle, and followed to the interface along any field there.", "check_against_measurements": {"summary": "The barriers were compared with published measurements on 249 pairs, whatever face was measured and with a pair's two barriers related by its measured gap, and were 0.45 eV off for electrons and 0.53 for holes (root mean square), with the largest misses on wide gaps. Their differences between two substrates under one metal beat predicting none, though for electrons only narrowly without the gaps of over 5 eV, but those between two metals on one substrate didn't: they were 0.44 eV off against 0.38, though 70% of those measured at 0.2 eV or more had the right sign. The works were compared with those of 62 pairs, mostly from liquid drops on ceramics or glass and then raised by 28% (the median by which the solid metals' calculated surface energies exceed their liquids' measured surface tensions), and were 0.76 J/m² too high on average, most of all on nitrides, SiC and diamond, and their differences were worse than predicting none (1.04 against 0.54 J/m²). The dipole is unchecked. Where two metals' barriers were calculated to differ by 0.65 eV or more, the measured difference was typically a third of that, so a ranking of metals is the calculation's, and may not hold in real contacts. The 25 electron barriers that were calculated at 0.6 eV or less, with 1.5 eV or more for holes, were 0.5 eV too low on average. About a fifth of the library was added after this comparison: most of its magnets, ordered alloys and semimetals, every crystal of over 24 atoms, and those with Pr, Nd or a noble gas. Eleven electron barriers with those metals, seven of them Cr's, were then 0.77 eV off, or 0.43 without Cr on BN, which was 2.2 eV too low. Three more were stopped unfinished.", "properties": {"electron barrier": {"bar": "missed, with an error in a change of substrate of 0.63 eV, against a bar of 0.40 and 1.31 for predicting no change", "least_change_taken_as_resolved": "0.65 eV"}, "hole barrier": {"bar": "missed, with an error in a change of substrate of 0.80 eV, against a bar of 0.40 and 1.71 for predicting no change", "least_change_taken_as_resolved": "0.8 eV"}}, "failed": {"a barrier's change between two metals on one substrate": "an error of 0.44 eV, against a bar of 0.40 and 0.38 for predicting no change", "work of separation": "an error in a change of 1.04 J/m², against a bar of 0.45 and 0.54 for predicting no change"}}, "warnings": ["Nothing tests how far the two crystals would react in time, or whether this interface could be grown. Other faces, endings or oxygen contents can give very different values."], "caution": "Some of these results are doubtful; see the notes after them.", "substrate": {"formula": "SrN6", "space_group": "Fddd", "lattice_lengths_A": [6.105, 11.567, 11.611], "face": "(011)", "cells_in_the_ending": 1, "outer_planes_before_relaxing": "N₂, N₂ at 0.5 Å, N₂ at 1.1 Å, Sr₂ at 1.6 Å", "on_the_relaxed_bare_face": "each element's outermost atom lies at a depth of 0.0 Å for N and 1.5 Å for Sr", "hse06_gap_eV": 4.91, "r2scan_rvv10_gap_without_spin_orbit_coupling_eV": 4.04, "spin_orbit_coupling_included": true, "bare_ionisation_energy_eV": 7.14, "bare_electron_affinity_eV": 2.22}, "film": {"formula": "LaS", "space_group": "Fm-3m", "lattice_lengths_A": [5.866, 5.866, 5.866], "face": "(100)", "cells_in_the_ending": 1, "outer_planes_before_relaxing": "LaS, LaS at 2.9 Å", "on_the_relaxed_bare_face": "each element's outermost atom lies at a depth of 0.0 Å for S and 0.3 Å for La", "note": "The lattice lengths are the unstrained crystal's, and the bare levels the strained film's.", "bare_work_function_eV": 2.06}, "fit": "6 cells of LaS(100) on 2 of SrN₆(011), with [011] along [01-1], in 100.1 Å² and 188 atoms; the film is strained by −1.2% and −1.9% in the plane and +0.7% along its normal", "values": {"electron_barrier_eV": 0.34, "hole_barrier_eV": 4.57, "work_of_separation_J_per_m2": 0.44, "shortest_distance_across_A": 2.69, "interface_dipole_eV": -0.51}, "standard_errors": {"electron_barrier_eV": 0.2, "hole_barrier_eV": 0.2, "interface_dipole_eV": 0.2}, "definitions": {"electron_barrier_eV": "The substrate's conduction edge less the Fermi level.", "hole_barrier_eV": "The Fermi level less the substrate's valence edge.", "work_of_separation_J_per_m2": "The energy to part the interface into two relaxed slabs, with the film still strained.", "shortest_distance_across_A": "The shortest distance between an atom of the substrate and one of the film.", "interface_dipole_eV": "How far joining raises the film's levels against the substrate's, from where a common vacuum level puts them.", "standard_errors": "Rough allowances for tied endings, a field in a slab, charge in r²SCAN's bands or a semimetal's gap on the k-mesh. They aren't statistical, and leave out the method's own error."}, "search": ["the learned potential PET-MAD, with D3's dispersion, relaxed 32 placings, and has a work of separation of 0.76 J/m² for this one", "SrN₆ ends, before relaxing and in one cell of its face, in N₂, N₂ at 0.5 Å, N₂ at 1.1 Å, Sr₂ at 1.6 Å", "LaS ends, before relaxing and in one cell of its face, in LaS, LaS at 2.9 Å"], "other_endings": [], "bonding": "shortest distance across 2.69 Å (La–N, the film's atom first); contacts within 1.17 times their covalent radii and 0.7 Å of both atoms' shortest: La–N 8.0 per nm² at 2.69–3.22 Å", "structure": {"cell_A": [[0.0, 8.195, 0.0], [-12.21, 0.0, 0.0], [0.0, 0.0, 44.8]], "symbols": "N N N N N N Sr Sr N N N N N N N N N N N N Sr Sr N N N N N N N N N N N N Sr Sr N N N N N N N N N N N N Sr Sr N N N N N N N N N N N N Sr Sr N N N N N N N N N N N N Sr Sr N N N N N N N N N N N N Sr Sr N N N N N N N N N N N N Sr Sr N N N N N N N N N N N N Sr Sr N N N N N N N N N N N N Sr Sr N N N N N N La S La S La S La S La S La S La S La S La S La S La S La S La S La S La S La S La S La S La S La S La S La S La S La S", "substrate_atoms": 140, "positions_from_the_learned_potential_A": [[-5.53, 3.42, 6.69], [-5.15, 7.52, 6.7], [-4.55, 2.92, 7.04], [-0.03, 7.01, 7.05], [-3.54, 2.42, 7.41], [-1.04, 6.51, 7.41], [-1.51, 3.97, 8.18], [-3.07, 8.06, 8.17], [-0.91, 1.39, 8.66], [-3.67, 5.48, 8.66], [-0.0, 0.88, 9.19], [-4.58, 4.98, 9.19], [-5.2, 0.36, 9.71], [-5.49, 4.45, 9.71], [-2.42, 7.64, 10.72], [-2.16, 3.55, 10.72], [-1.53, 7.1, 11.25], [-3.05, 3.01, 11.25], [-0.64, 6.59, 11.81], [-3.94, 2.49, 11.81], [-4.58, 8.15, 12.28], [-0.0, 4.05, 12.28], [-3.94, 5.61, 12.74], [-0.64, 1.51, 12.74], [-3.05, 5.08, 13.3], [-1.53, 0.98, 13.3], [-2.16, 4.52, 13.83], [-2.41, 0.42, 13.83], [-5.47, 3.6, 14.81], [-5.22, 7.69, 14.81], [-4.58, 3.04, 15.35], [-0.0, 7.14, 15.35], [-3.69, 2.51, 15.91], [-0.89, 6.6, 15.91], [-1.53, 4.07, 16.37], [-3.05, 8.16, 16.37], [-0.89, 1.53, 16.84], [-3.69, 5.63, 16.84], [-0.0, 1.0, 17.4], [-4.58, 5.09, 17.4], [-5.22, 0.44, 17.93], [-5.47, 4.54, 17.93], [-2.41, 7.71, 18.91], [-2.16, 3.61, 18.91], [-1.53, 7.15, 19.45], [-3.05, 3.05, 19.45], [-0.64, 6.62, 20.0], [-3.94, 2.52, 20.0], [-4.58, 8.18, 20.47], [-0.0, 4.08, 20.47], [-4.0, 5.66, 21.02], [-0.66, 1.52, 21.1], [-3.08, 5.13, 21.51], [-1.58, 1.05, 21.65], [-2.16, 4.58, 21.99], [-2.51, 0.56, 22.18], [-5.39, 3.61, 23.33], [-5.3, 7.72, 23.34], [-4.47, 3.13, 23.86], [-12.21, 7.3, 23.72], [-3.54, 2.66, 24.42], [-0.97, 6.86, 24.2], [-1.6, 4.4, 24.4], [-3.12, 0.09, 24.62], [-0.7, 0.68, 26.61], [-3.6, 5.8, 25.42], [-6.19, 1.2, 25.96], [-4.51, 5.3, 25.95], [-5.28, 0.67, 26.48], [-5.42, 4.77, 26.48], [-11.64, 3.42, 6.69], [-11.26, 7.52, 6.7], [-10.66, 2.92, 7.04], [-6.13, 7.01, 7.05], [-9.64, 2.42, 7.41], [-7.15, 6.51, 7.41], [-7.62, 3.97, 8.18], [-9.18, 8.06, 8.17], [-7.02, 1.39, 8.66], [-9.78, 5.48, 8.66], [-6.11, 0.88, 9.19], [-10.68, 4.98, 9.19], [-11.3, 0.36, 9.71], [-11.59, 4.45, 9.71], [-8.52, 7.64, 10.72], [-8.27, 3.55, 10.72], [-7.63, 7.1, 11.25], [-9.16, 3.01, 11.25], [-6.74, 6.59, 11.81], [-10.05, 2.49, 11.81], [-10.68, 8.15, 12.28], [-6.1, 4.05, 12.28], [-10.05, 5.61, 12.74], [-6.74, 1.51, 12.74], [-9.16, 5.08, 13.3], [-7.63, 0.98, 13.3], [-8.27, 4.52, 13.83], [-8.52, 0.42, 13.83], [-11.57, 3.6, 14.81], [-11.32, 7.69, 14.81], [-10.68, 3.04, 15.35], [-6.1, 7.14, 15.35], [-9.8, 2.51, 15.91], [-6.99, 6.6, 15.91], [-7.63, 4.07, 16.37], [-9.16, 8.16, 16.37], [-6.99, 1.53, 16.84], [-9.79, 5.63, 16.84], [-6.1, 1.0, 17.4], [-10.68, 5.09, 17.4], [-11.32, 0.44, 17.93], [-11.57, 4.54, 17.93], [-8.52, 7.71, 18.91], [-8.27, 3.61, 18.91], [-7.63, 7.15, 19.45], [-9.16, 3.05, 19.45], [-6.74, 6.62, 20.0], [-10.05, 2.52, 20.0], [-10.68, 8.18, 20.47], [-6.1, 4.08, 20.47], [-10.03, 5.62, 21.12], [-6.69, 1.56, 21.01], [-9.11, 5.14, 21.65], [-7.6, 1.04, 21.51], [-8.18, 4.64, 22.18], [-8.52, 0.49, 22.0], [-11.67, 3.63, 23.27], [-11.24, 7.76, 23.27], [-10.7, 3.19, 23.74], [-6.22, 7.22, 23.86], [-9.72, 2.76, 24.22], [-7.15, 6.75, 24.41], [-7.57, 4.18, 24.63], [-9.09, 0.3, 24.41], [-7.1, 1.71, 25.43], [-10.01, 4.79, 26.61], [-11.74, 0.56, 26.58], [-11.17, 4.67, 26.58], [-10.57, 0.45, 26.57], [-0.13, 4.55, 26.57], [-11.45, 6.7, 37.86], [-1.27, 4.65, 38.11], [-1.27, 4.65, 35.04], [-11.45, 6.7, 35.04], [-11.45, 6.7, 32.17], [-1.27, 4.65, 32.04], [-1.24, 4.65, 29.13], [-11.46, 6.7, 29.19], [-7.38, 6.7, 37.86], [-9.41, 4.65, 38.11], [-9.41, 4.65, 35.04], [-7.38, 6.7, 35.04], [-7.38, 6.7, 32.14], [-9.41, 4.65, 32.1], [-9.4, 4.66, 29.22], [-7.4, 6.72, 29.04], [-3.31, 6.7, 37.86], [-5.34, 4.65, 38.11], [-5.34, 4.65, 35.04], [-3.31, 6.7, 35.04], [-3.31, 6.69, 32.14], [-5.35, 4.65, 32.05], [-5.38, 4.64, 29.11], [-3.3, 6.67, 29.03], [-11.45, 2.6, 37.86], [-1.27, 0.55, 38.11], [-1.27, 0.55, 35.04], [-11.45, 2.6, 35.04], [-11.45, 2.6, 32.17], [-1.28, 0.55, 32.1], [-1.3, 0.56, 29.22], [-11.44, 2.6, 29.19], [-7.38, 2.6, 37.86], [-9.41, 0.55, 38.11], [-9.41, 0.55, 35.04], [-7.38, 2.6, 35.04], [-7.38, 2.59, 32.14], [-9.42, 0.55, 32.04], [-9.45, 0.55, 29.12], [-7.39, 2.58, 29.03], [-3.31, 2.6, 37.86], [-5.34, 0.55, 38.11], [-5.34, 0.55, 35.04], [-3.31, 2.6, 35.04], [-3.31, 2.61, 32.14], [-5.34, 0.55, 32.05], [-5.31, 0.54, 29.12], [-3.3, 2.63, 29.04]], "relaxed_positions_A": [[-5.53, 3.42, 6.69], [-5.15, 7.52, 6.7], [-4.55, 2.92, 7.04], [-0.03, 7.01, 7.05], [-3.54, 2.42, 7.41], [-1.04, 6.51, 7.41], [-1.51, 3.97, 8.18], [-3.07, 8.06, 8.17], [-0.91, 1.39, 8.66], [-3.67, 5.48, 8.66], [-0.0, 0.88, 9.19], [-4.58, 4.98, 9.19], [-5.2, 0.36, 9.71], [-5.49, 4.45, 9.71], [-2.42, 7.64, 10.72], [-2.16, 3.55, 10.72], [-1.53, 7.1, 11.25], [-3.05, 3.01, 11.25], [-0.64, 6.59, 11.81], [-3.94, 2.49, 11.81], [-4.58, 8.15, 12.28], [0.0, 4.05, 12.28], [-3.94, 5.61, 12.74], [-0.64, 1.51, 12.74], [-3.05, 5.08, 13.3], [-1.53, 0.98, 13.3], [-2.16, 4.52, 13.83], [-2.41, 0.42, 13.83], [-5.47, 3.6, 14.81], [-5.22, 7.69, 14.81], [-4.58, 3.04, 15.35], [0.0, 7.14, 15.35], [-3.69, 2.51, 15.91], [-0.89, 6.6, 15.91], [-1.53, 4.07, 16.37], [-3.05, 8.16, 16.37], [-0.89, 1.53, 16.84], [-3.69, 5.63, 16.84], [0.0, 1.0, 17.4], [-4.58, 5.09, 17.4], [-5.22, 0.44, 17.93], [-5.47, 4.54, 17.93], [-2.41, 7.71, 18.91], [-2.16, 3.61, 18.91], [-1.53, 7.15, 19.45], [-3.05, 3.05, 19.45], [-0.64, 6.62, 20.0], [-3.94, 2.52, 20.0], [-4.58, 8.18, 20.47], [0.0, 4.08, 20.47], [-3.94, 5.63, 20.95], [-0.65, 1.53, 20.95], [-3.06, 5.08, 21.49], [-1.53, 1.01, 21.53], [-2.18, 4.5, 22.0], [-2.41, 0.47, 22.09], [-5.48, 3.55, 23.04], [-5.21, 7.64, 23.04], [-4.58, 2.99, 23.55], [-12.23, 7.13, 23.53], [-3.68, 2.46, 24.09], [-0.95, 6.6, 24.01], [-1.55, 3.95, 24.48], [-3.04, -0.06, 24.69], [-0.93, 1.39, 25.64], [-3.53, 5.57, 25.05], [-6.18, 1.01, 25.53], [-4.5, 5.11, 25.53], [-5.24, 0.52, 26.02], [-5.45, 4.62, 26.02], [-11.64, 3.42, 6.69], [-11.26, 7.52, 6.7], [-10.66, 2.92, 7.04], [-6.13, 7.01, 7.05], [-9.64, 2.42, 7.41], [-7.15, 6.51, 7.41], [-7.62, 3.97, 8.18], [-9.18, 8.06, 8.17], [-7.02, 1.39, 8.66], [-9.78, 5.48, 8.66], [-6.11, 0.88, 9.19], [-10.68, 4.98, 9.19], [-11.3, 0.36, 9.71], [-11.59, 4.45, 9.71], [-8.52, 7.64, 10.72], [-8.27, 3.55, 10.72], [-7.63, 7.1, 11.25], [-9.16, 3.01, 11.25], [-6.74, 6.59, 11.81], [-10.05, 2.49, 11.81], [-10.68, 8.15, 12.28], [-6.1, 4.05, 12.28], [-10.05, 5.61, 12.74], [-6.74, 1.51, 12.74], [-9.16, 5.08, 13.3], [-7.63, 0.98, 13.3], [-8.27, 4.52, 13.83], [-8.52, 0.42, 13.83], [-11.57, 3.6, 14.81], [-11.32, 7.69, 14.81], [-10.68, 3.04, 15.35], [-6.1, 7.14, 15.35], [-9.8, 2.51, 15.91], [-6.99, 6.6, 15.91], [-7.63, 4.07, 16.37], [-9.16, 8.16, 16.37], [-6.99, 1.53, 16.84], [-9.79, 5.63, 16.84], [-6.1, 1.0, 17.4], [-10.68, 5.09, 17.4], [-11.32, 0.44, 17.93], [-11.57, 4.54, 17.93], [-8.52, 7.71, 18.91], [-8.27, 3.61, 18.91], [-7.63, 7.15, 19.45], [-9.16, 3.05, 19.45], [-6.74, 6.62, 20.0], [-10.05, 2.52, 20.0], [-10.68, 8.18, 20.47], [-6.1, 4.08, 20.47], [-10.03, 5.63, 20.95], [-6.75, 1.53, 20.95], [-9.15, 5.1, 21.53], [-7.63, 0.98, 21.49], [-8.28, 4.56, 22.09], [-8.51, 0.41, 22.0], [-11.59, 3.57, 23.04], [-11.3, 7.66, 23.04], [-10.66, 3.03, 23.53], [-6.1, 7.09, 23.55], [-9.74, 2.5, 24.01], [-7.0, 6.56, 24.09], [-7.64, 4.04, 24.69], [-9.14, -0.14, 24.48], [-7.15, 1.48, 25.05], [-9.76, 5.49, 25.64], [-12.02, 1.06, 25.86], [-10.88, 5.16, 25.86], [-10.92, 0.75, 26.11], [0.24, 4.84, 26.11], [-11.45, 6.98, 37.28], [-1.27, 4.93, 37.54], [-1.27, 4.93, 34.47], [-11.45, 6.98, 34.46], [-11.45, 6.98, 31.61], [-1.28, 4.93, 31.52], [-1.23, 4.97, 28.67], [-11.45, 7.01, 28.66], [-7.38, 6.98, 37.28], [-9.41, 4.93, 37.54], [-9.41, 4.93, 34.47], [-7.38, 6.98, 34.46], [-7.37, 6.97, 31.52], [-9.42, 4.94, 31.54], [-9.39, 4.97, 28.71], [-7.4, 7.04, 28.44], [-3.31, 6.98, 37.28], [-5.34, 4.93, 37.54], [-5.34, 4.93, 34.47], [-3.31, 6.98, 34.46], [-3.32, 7.0, 31.51], [-5.33, 4.93, 31.56], [-5.38, 4.95, 28.68], [-3.29, 6.99, 28.41], [-11.45, 2.89, 37.28], [-1.27, 0.84, 37.54], [-1.27, 0.83, 34.47], [-11.45, 2.88, 34.46], [-11.45, 2.89, 31.61], [-1.27, 0.84, 31.54], [-1.29, 0.88, 28.71], [-11.45, 2.91, 28.66], [-7.38, 2.89, 37.28], [-9.41, 0.84, 37.54], [-9.41, 0.83, 34.47], [-7.38, 2.88, 34.46], [-7.37, 2.9, 31.51], [-9.4, 0.84, 31.52], [-9.46, 0.87, 28.67], [-7.4, 2.89, 28.41], [-3.31, 2.89, 37.28], [-5.34, 0.84, 37.54], [-5.34, 0.83, 34.47], [-3.31, 2.88, 34.46], [-3.32, 2.88, 31.52], [-5.36, 0.84, 31.56], [-5.31, 0.86, 28.68], [-3.29, 2.94, 28.44]], "largest_force_eV_per_A": 0.039}, "notes_on_the_results": {"known_limit": "Against measurements of liquid metals on crystals with a gap, this method's works of separation did worse than predicting no change. They are those of ideal, clean faces, and can be many times the measured ones, above all on diamond, SiC and nitrides. Our DFT code often warns that a k-mesh, which is shifted off Γ, lacks the crystal's symmetry. For 107 bulk crystals with that warning, the HSE06 gaps were within 0.1 eV of VASP's. Its effect on the slabs is untested. ", "warnings": ["The Fermi level has reached r²SCAN's own conduction band, whose carriers hold it back, so the barriers are less sure. The edges are read just behind the relaxed atoms."]}, "run_times": ["structure search with the learned potential PET-MAD and D3 (188 atoms): 892 s on 16 vCPUs (AMD EPYC).", "r²SCAN+rVV10 potentials and edges of a bulk crystal in our DFT code (14 atoms): 7 s on 16 vCPUs (AMD EPYC).", "HSE06 band edges of a bulk crystal in our DFT code (14 atoms): 13 s on 16 vCPUs (AMD EPYC).", "r²SCAN+rVV10 relaxation of a slab in our DFT code, 3 runs (48 to 188 atoms): 53 to 884 s each on 16 vCPUs (Intel Xeon).", "r²SCAN+rVV10 single point of a slab in our DFT code, 3 runs (48 to 188 atoms): 66 to 362 s each on 16 vCPUs (Intel Xeon)."]}